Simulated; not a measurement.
{"step": "Co(acac)* → Co* + acac*", "abbreviations": {"acac": "acetylacetonate, C5H7O2"}, "face": "CoSi₂(110)", "method": "r²SCAN+rVV10 single points in two plane-wave PAW programs, our DFT code and VASP 6.6.1 (at 600 eV, mostly on its GW or hard potentials, with real-space projectors and from a rough start in RPBE), on a saddle and the minima on its two sides, as rev-vdW-DF2 made them from a learned potential's path. They share the slab of 90 atoms, the k-mesh and the smearing. Both values are without spin, so that they can be compared. rev-vdW-DF2 found no moment at the saddle, though r²SCAN may have a lower, magnetic state. The minima needn't be the lowest states of the reactants and products, and a star marks what is adsorbed. This tests the programs, and says nothing of the functional's own error.", "bonded": {"before": "Co to 4 Co and 6 Si; O to 1 Co and 1 Si (×2); C to 1 Si", "top": "Co to 4 Co and 6 Si; O to 1 Co and 1 Si (×2); C to 1 Si", "after": "Co to 4 Co and 6 Si; O to 1 Co and 1 Si (×2); C to 1 Si"}, "top_above_the_minimum_before_it_eV": {"our DFT code": 0.31, "VASP": 0.312, "difference": "0.002 eV, 0.6% of their mean size"}, "top_above_the_minimum_after_it_eV": {"our DFT code": 0.054, "VASP": 0.051, "difference": "0.003 eV, of values near zero"}, "run_times": ["r²SCAN+rVV10 single point on a slab in our DFT code, with a search for lower electronic states, 3 runs (105 atoms): 168 to 567 s each on 16 vCPUs (AMD EPYC, Intel Xeon)."]}